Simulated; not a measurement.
{"formula": "Cr2ZrO8", "space_group": "Pmn2_1", "property": "elastic stiffness", "method": {"name": "r²SCAN, from the stresses under strains of about 1% with the atoms relaxed, at 0 K", "program": "dft", "known_error": "In our tests of r²SCAN on semiconductors and insulators without moments, the bulk modulus was typically 6% from the measured one (167 crystals), and the shear modulus 4%, mostly too high (57)."}, "notes": ["The constants are the independent ones, in Voigt's notation, with x along a and y in the plane of a and b.", "The first three moduli are a polycrystal's, as Hill's means of Reuss's and Voigt's bounds, and they give the sound speeds and the Debye temperature. The hydrostatic bulk modulus is a single crystal's, in the limit of zero pressure. The minimum conductivity is Cahill's estimate of what vibrations alone would carry in the same solid fully disordered, at high temperature, and isn't the crystal's.", "An elastically stable crystal can still have unstable vibrations.", "The remaining notes are on the crystal's structure and ground state.", "In a chromate or an alkali metal's vanadate, the gap in r²SCAN can be too wide, as four were by 15 to 23% in our tests."], "caution": "Some of these results are doubtful; see the notes after them.", "structure": {"cell": {"a": 5.68, "b": 7.622, "c": 8.814}, "sites": [["Cr", "2a", 0, 0.0369, 0], ["Cr", "2a", 0, 0.5852, 0.3233], ["Zr", "2a", 0, 0.2459, 0.6178], ["O", "2a", 0, 0.1021, 0.8203], ["O", "2a", 0, 0.1996, 0.1077], ["O", "2a", 0, 0.4018, 0.4266], ["O", "2a", 0, 0.7477, 0.4317], ["O", "4b", 0.2377, 0.9144, 0.0341], ["O", "4b", 0.2401, 0.5943, 0.2154]], "relaxed_in": "r²SCAN", "starting_structure": "a guess, made by putting other elements into another crystal's structure, and relaxing or resizing it with learned potentials"}, "values": {"bulk_modulus_GPa": 28.3, "shear_modulus_GPa": 15.7, "young_modulus_GPa": 39.7, "poisson_ratio": 0.27, "elastically_stable": true, "elastic_constants_GPa": {"C11": 101, "C12": 19.1, "C13": 28.7, "C22": 22.2, "C23": 29.0, "C33": 55.8, "C44": 52.1, "C55": 19.8, "C66": 8.2}, "density_g_per_cm3": 2.81, "hydrostatic_bulk_modulus_GPa": 19.6, "bulk_modulus_bounds_GPa": [19.6, 37.0], "shear_modulus_bounds_GPa": [8.5, 22.9], "universal_anisotropy_index": 9.3, "bulk_over_shear_modulus": 1.8, "young_moduli_along_x_y_z_GPa": [84.2, 6.9, 17.8], "linear_compressibilities_along_x_y_z_per_TPa": [2.42, 66.0, -17.6], "longitudinal_sound_speed_km_per_s": 4.18, "transverse_sound_speed_km_per_s": 2.36, "mean_sound_speed_km_per_s": 2.63, "debye_temperature_K": 302, "minimum_lattice_thermal_conductivity_W_per_m_K": 0.74}, "ground_state": {"method": "r²SCAN", "program": "dft", "energy_above_hull_meV_per_atom": 0, "magnetic_order": "none"}, "notes_on_the_results": {"notes": ["The crystal is so anisotropic that its polycrystal's moduli are only a rough guide."]}, "run_times": {"this_property": ["r²SCAN relaxation in a fixed cell for the elastic constants, 7 runs (22 atoms, 48 k-points): from 13 s (2 steps) to 36 s (7 steps) on 16 vCPUs (AMD EPYC), summing to 3.4 min."]}}